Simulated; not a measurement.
{"formula": "Sn4AsTe7", "space_group": "P-3m1", "property": "Bader charges", "method": {"name": "r²SCAN+rVV10, with Bader's analysis of the density", "program": "our DFT code", "known_error": "In our tests on over 100 crystals, our DFT code's and VASP's mean charges of an element differed by 0.01 e in the median, and by about 0.3 e at most, in perchlorates, where our DFT code's match a calculation with all the electrons."}, "notes": ["Sites are numbered by element in the order of the structure's list, and are given only where an element's atoms differ by 0.05 e or more.", "A Bader charge is not an oxidation state: in a salt it's usually smaller, and in an alloy it also counts how the atoms share the space.", "Our own script averages the atoms' charges, and gives any maximum of the density on a bond between two like atoms of a non-metal or metalloid to those atoms.", "Electrons between the atoms, as in an electride, count as an atom's unless the density has a maximum there.", "The values leave out spin–orbit coupling."], "structure": {"cell": {"a": 4.219, "c": 24.16}, "sites": [["Sn", "2d", "1/3", "2/3", 0.1571], ["Sn", "2d", "1/3", "2/3", 0.4187], ["As", "1a", 0, 0, 0], ["Te", "1b", 0, 0, 0.5], ["Te", "2c", 0, 0, 0.2253], ["Te", "2d", "1/3", "2/3", 0.6502], ["Te", "2d", "1/3", "2/3", 0.9322]], "relaxed_in": "r²SCAN+rVV10", "starting_structure": "a guess, made by putting other elements into another crystal's structure, and relaxing or resizing it with learned potentials"}, "values": {"mean_charges_e": {"Sn": 0.7, "As": 0.18, "Te": -0.43}, "charges_of_unlike_sites_e": {"Sn1": 0.67, "Sn2": 0.73, "Te1": -0.56, "Te2": -0.48, "Te3": -0.44, "Te4": -0.29}, "mean_basin_volumes_Å3": {"Sn": 23.7, "As": 21.4, "Te": 36.6}}, "ground_state": {"method": "r²SCAN+rVV10", "program": "our DFT code", "energy_above_hull_meV_per_atom": 8, "magnetic_order": "none"}, "run_times": {"this_property": ["Our DFT code, r²SCAN+rVV10 single point with Bader charges (12 atoms, 288 k-points): 18 s on 16 vCPUs (AMD EPYC)."]}}